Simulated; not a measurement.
{"series": "Thermal ALD on C49-TiSi₂(021) from TiI4", "what_changes": "the co-reactant", "about": "These values are gathered from the members' own records, and the series may have further members that aren't given here. A pair of members is compared in the methods that have both. The methods disagree on it if two put it in opposite orders, each by more than any stated margin, and it's otherwise too close to tell if one is within that margin. Signs are counted likewise. A percentage is null where the mean size is within the margin. Agreement between methods doesn't show that they're right.", "quantities": [{"quantity": "the lowest temperature at which the film grows, limited or not, in K", "methods_and_checks": ["Our own mean-field simulations of thermal ALD on one face of the film, every 25 °C from 50 to 650 °C, with rate constants from plane-wave DFT: rev-vdW-DF2's structures and vibrations, and each functional's single points. The model has only the film's own surface and buries free carbon only where a quantity says so, so it can miss the decomposition that ends a real window. It assumes that by-products never return, so that an uphill cycle can run, that a dose of Si or B limits itself, and that just one layer of a compound film can react in a cycle, and mixes freely. It also assumes that H and a co-reactant's own species don't crowd the precursor's, though in DFT's layers they do. Many windows rest on that, so a note gives rev-vdW-DF2's value with shared crowding where it differs. Each cycle has its own list of steps, whose choice can change a carbon-bearing precursor's growth hundreds of times, and decide whether there is any. A full layer can jam, since a step's products need their whole size in it, which can give a false lack of growth. Growth counts as the film's where it's near its composition, the precursor doesn't go on depositing with its residues, and no one foreign solid stays favoured, with over one atom a nm² of its foreign elements on the face, through all the doses (in unlimited growth, the precursor's) of the last cycle, or of most of the last ones where they swing. One usually is after some dose, so a real film may be impure. Growth doesn't count as self-limited where a longer dose of the precursor, or of a co-reactant with Al or Zn, was found to raise the deposit steeply, to several layers. All four functionals put every checked deposition from a halide, a carbonyl or RuO4 too far uphill, by about half of its enthalpy's mean size, so a lack of growth, or etching, may be false even where they agree. This model missed our pass mark against published processes (70% of each outcome right, and temperatures within 50 K, better than guessing their median and 75% in order). So did an earlier version, whose cases guided its changes. It ran at its own doses, on flat faces, and is fitted to no case, but wasn't built blind to any. Growth counted, self-limited or not, at any temperature that the paper tried, unless one foreign solid stayed favoured. The figures are rev-vdW-DF2's. Its new cases are too few for a pass. Of 6 processes that grew the metal, it grew it in 3, but all of those are just old cases with one more dose. In 6 that grew an oxide or a nitride, it grew no metal, but nothing else either. For 7 precursors, its temperatures of decomposition were a mean 219 K from the published ones (42% of the absolute temperature; +162 K with its sign), or 120 K (23%; +40 K) if their carbon can become graphite, against 85 K for guessing their median. Many of the published ones are only upper bounds, and one is disputed. On the old cases, which are no test of the changes, it grew the metal in 19 of the 24 that did (RPBE in 4, and rev-vdW-DF2 in 2 if every adsorbate crowds every other), and wrongly in 3 of the 11 that didn't. It was off by 78 K (16%; +58 K) in 18 lowest reported temperatures of growth, against 47 K for guessing, and by 267 K (50%; +255 K) in 8 of decomposition, or 126 K (24%; +37 K) with graphite, against 86 K. Temperatures outside 50 to 650 °C count as those ends, and without graphite 9 of the 15 precursors didn't decompose below 650 °C. Most of the processes that grew the metal burn the ligands of Ru, Rh or Ir, and none confirms the model's growth from a chloride, or of a silicide or an aluminide. The model also missed our pass mark on published processes for Co, Cu, Ni, Pt, W and four nitrides, with no silicide or aluminide among them. They were listed beforehand, but the model was then changed after runs on closely related cycles, and a few weren't calculated. In rev-vdW-DF2 it grew the metal in 13 of 15 that did (7 if every adsorbate crowds every other, and 4 in RPBE), though two of those were only a Cu precursor's own decomposition. The count stayed at 13 until more of nitrogen's steps were added, which made it 14, but that came after these results had been seen, so the gain is no test. It grew the metal in just 2 of 12 more that had been set aside as poorer tests. It grew a conducting nitride in 2 of 10 that did, and only from 450 °C. Of 28 that gave an oxide, another nitride or nothing, it wrongly grew the conductor in 11 (4 with that crowding), and nothing in 14. With O₂ or O₃ as the only co-reactant, all 12 processes of Co, Cu, Ni and W really gave oxides, but it gave the metal in 7. It was off by a mean 122 K (23% of the absolute temperature; +89 K with its sign) in 11 lowest reported temperatures of growth, most of all on the nitrides, against 79 K for guessing their median. In 11 temperatures of decomposition, many only bounds and none on Cu or Ni, it was off by 264 K (51%; +264 K), or 135 K (26%; +84 K) with graphite, against 66 K. Those figures count as 650 °C the 2 that didn't grow below that, and the 7 that didn't decompose (1 with graphite)."], "members": [{"member": "Si2Cl6 and then H2", "note": "None up to 923 K in rev-vdW-DF2, r²SCAN+rVV10, optB88-vdW and RPBE. Up to 400 °C the film is etched as TiI3 (which is assumed to be as volatile as TiBr3) in only some functionals (400 °C in RPBE), so that may be their error."}, {"member": "Si2H6", "note": "None up to 923 K in RPBE. With shared crowding, 573 K. ", "rev-vdW-DF2": 523.0, "r²SCAN+rVV10": 573.0, "optB88-vdW": 498.0}, {"member": "Si3H8", "note": "None up to 923 K in RPBE. With shared crowding, 573 K. Up to 400 °C the film is etched as TiI3 (which is assumed to be as volatile as TiBr3) in only some functionals (400 °C in RPBE), so that may be their error.", "rev-vdW-DF2": 523.0, "r²SCAN+rVV10": 598.0, "optB88-vdW": 523.0}, {"member": "SiCl4 and then H2", "note": "None up to 923 K in rev-vdW-DF2, r²SCAN+rVV10, optB88-vdW and RPBE. Up to 400 °C the film is etched as TiI3 (which is assumed to be as volatile as TiBr3) in only some functionals (400 °C in RPBE), so that may be their error."}, {"member": "SiH2Cl2", "note": "None up to 923 K in rev-vdW-DF2, r²SCAN+rVV10, optB88-vdW and RPBE. Up to 400 °C the film is etched as TiI3 (which is assumed to be as volatile as TiBr3) in only some functionals (400 °C in RPBE), so that may be their error."}, {"member": "SiH2I2", "note": "None up to 923 K in rev-vdW-DF2, r²SCAN+rVV10, optB88-vdW and RPBE. Up to 400 °C the film is etched as TiI3 (which is assumed to be as volatile as TiBr3) in only some functionals (400 °C in RPBE), so that may be their error."}, {"member": "SiH3CH3", "note": "None up to 923 K in rev-vdW-DF2, r²SCAN+rVV10, optB88-vdW and RPBE. With shared crowding, 698 K. The cycles already deposit from 623 K in rev-vdW-DF2 (solid C), 698 K in r²SCAN+rVV10 (solid C) and 623 K in optB88-vdW (solid C), and only the favouring of that solid keeps this from counting. How much of it would form wasn't calculated. "}, {"member": "SiH3Cl", "note": "None up to 923 K in RPBE. With shared crowding, 573 K. Up to 400 °C the film is etched as TiI3 (which is assumed to be as volatile as TiBr3) in only some functionals (400 °C in RPBE), so that may be their error.", "rev-vdW-DF2": 498.0, "r²SCAN+rVV10": 573.0, "optB88-vdW": 498.0}, {"member": "SiH3N(CH3)2", "note": "None up to 923 K in rev-vdW-DF2, r²SCAN+rVV10, optB88-vdW and RPBE. With shared crowding, 623 K. The cycles already deposit from 523 K in rev-vdW-DF2 (solid C), 598 K in r²SCAN+rVV10 (solid C) and 523 K in optB88-vdW (solid C), and only the favouring of that solid keeps this from counting. How much of it would form wasn't calculated. "}, {"member": "SiH4", "note": "With shared crowding, 573 K. ", "rev-vdW-DF2": 498.0, "r²SCAN+rVV10": 573.0, "optB88-vdW": 498.0, "RPBE": 848.0}, {"member": "SiH4 and then H2", "note": "With shared crowding, 573 K. ", "rev-vdW-DF2": 498.0, "r²SCAN+rVV10": 573.0, "optB88-vdW": 498.0, "RPBE": 848.0}, {"member": "SiHCl3 and then H2", "note": "None up to 923 K in rev-vdW-DF2, r²SCAN+rVV10, optB88-vdW and RPBE. Near or below the simulated amounts of Cl*, DFT's layers rebuild the face or react, so their saturation is unsure, and a real face may go on reacting."}], "agreement": {"margin": 25.0, "all methods but RPBE": {"on_each_member's_sign": {"agree": 5, "disagree": 0}, "on_each_pair's_order": {"agree": 0, "disagree": 0, "too_close_to_tell": 10}}, "all methods": {"on_each_member's_sign": {"agree": 5, "disagree": 0}, "on_each_pair's_order": {"agree": 0, "disagree": 0, "too_close_to_tell": 10}}, "r²SCAN+rVV10 against rev-vdW-DF2": {"on_each_member's_sign": {"agree": 5, "disagree": 0}, "on_each_pair's_order": {"agree": 0, "disagree": 0, "too_close_to_tell": 10}, "mean_difference": 70.0, "mean_absolute_difference_as_percent_of_the_mean_size": 13.8, "mean_absolute_difference_in_changes_between_members_as_percent_of_their_mean_size": null}, "optB88-vdW against rev-vdW-DF2": {"on_each_member's_sign": {"agree": 5, "disagree": 0}, "on_each_pair's_order": {"agree": 0, "disagree": 0, "too_close_to_tell": 10}, "mean_difference": -5.0, "mean_absolute_difference_as_percent_of_the_mean_size": 1.0, "mean_absolute_difference_in_changes_between_members_as_percent_of_their_mean_size": null}, "RPBE against rev-vdW-DF2": {"on_each_member's_sign": {"agree": 2, "disagree": 0}, "on_each_pair's_order": {"agree": 0, "disagree": 0, "too_close_to_tell": 1}, "mean_difference": 350.0, "mean_absolute_difference_as_percent_of_the_mean_size": 70.3, "mean_absolute_difference_in_changes_between_members_as_percent_of_their_mean_size": null}}}, {"quantity": "the width of the film's window of self-limited growth up to 400 °C, in K (25 for each temperature in it)", "methods_and_checks": ["Our own mean-field simulations of thermal ALD on one face of the film, every 25 °C from 50 to 650 °C, with rate constants from plane-wave DFT: rev-vdW-DF2's structures and vibrations, and each functional's single points. The model has only the film's own surface and buries free carbon only where a quantity says so, so it can miss the decomposition that ends a real window. It assumes that by-products never return, so that an uphill cycle can run, that a dose of Si or B limits itself, and that just one layer of a compound film can react in a cycle, and mixes freely. It also assumes that H and a co-reactant's own species don't crowd the precursor's, though in DFT's layers they do. Many windows rest on that, so a note gives rev-vdW-DF2's value with shared crowding where it differs. Each cycle has its own list of steps, whose choice can change a carbon-bearing precursor's growth hundreds of times, and decide whether there is any. A full layer can jam, since a step's products need their whole size in it, which can give a false lack of growth. Growth counts as the film's where it's near its composition, the precursor doesn't go on depositing with its residues, and no one foreign solid stays favoured, with over one atom a nm² of its foreign elements on the face, through all the doses (in unlimited growth, the precursor's) of the last cycle, or of most of the last ones where they swing. One usually is after some dose, so a real film may be impure. Growth doesn't count as self-limited where a longer dose of the precursor, or of a co-reactant with Al or Zn, was found to raise the deposit steeply, to several layers. All four functionals put every checked deposition from a halide, a carbonyl or RuO4 too far uphill, by about half of its enthalpy's mean size, so a lack of growth, or etching, may be false even where they agree. This model missed our pass mark against published processes (70% of each outcome right, and temperatures within 50 K, better than guessing their median and 75% in order). So did an earlier version, whose cases guided its changes. It ran at its own doses, on flat faces, and is fitted to no case, but wasn't built blind to any. Growth counted, self-limited or not, at any temperature that the paper tried, unless one foreign solid stayed favoured. The figures are rev-vdW-DF2's. Its new cases are too few for a pass. Of 6 processes that grew the metal, it grew it in 3, but all of those are just old cases with one more dose. In 6 that grew an oxide or a nitride, it grew no metal, but nothing else either. For 7 precursors, its temperatures of decomposition were a mean 219 K from the published ones (42% of the absolute temperature; +162 K with its sign), or 120 K (23%; +40 K) if their carbon can become graphite, against 85 K for guessing their median. Many of the published ones are only upper bounds, and one is disputed. On the old cases, which are no test of the changes, it grew the metal in 19 of the 24 that did (RPBE in 4, and rev-vdW-DF2 in 2 if every adsorbate crowds every other), and wrongly in 3 of the 11 that didn't. It was off by 78 K (16%; +58 K) in 18 lowest reported temperatures of growth, against 47 K for guessing, and by 267 K (50%; +255 K) in 8 of decomposition, or 126 K (24%; +37 K) with graphite, against 86 K. Temperatures outside 50 to 650 °C count as those ends, and without graphite 9 of the 15 precursors didn't decompose below 650 °C. Most of the processes that grew the metal burn the ligands of Ru, Rh or Ir, and none confirms the model's growth from a chloride, or of a silicide or an aluminide. The model also missed our pass mark on published processes for Co, Cu, Ni, Pt, W and four nitrides, with no silicide or aluminide among them. They were listed beforehand, but the model was then changed after runs on closely related cycles, and a few weren't calculated. In rev-vdW-DF2 it grew the metal in 13 of 15 that did (7 if every adsorbate crowds every other, and 4 in RPBE), though two of those were only a Cu precursor's own decomposition. The count stayed at 13 until more of nitrogen's steps were added, which made it 14, but that came after these results had been seen, so the gain is no test. It grew the metal in just 2 of 12 more that had been set aside as poorer tests. It grew a conducting nitride in 2 of 10 that did, and only from 450 °C. Of 28 that gave an oxide, another nitride or nothing, it wrongly grew the conductor in 11 (4 with that crowding), and nothing in 14. With O₂ or O₃ as the only co-reactant, all 12 processes of Co, Cu, Ni and W really gave oxides, but it gave the metal in 7. It was off by a mean 122 K (23% of the absolute temperature; +89 K with its sign) in 11 lowest reported temperatures of growth, most of all on the nitrides, against 79 K for guessing their median. In 11 temperatures of decomposition, many only bounds and none on Cu or Ni, it was off by 264 K (51%; +264 K), or 135 K (26%; +84 K) with graphite, against 66 K. Those figures count as 650 °C the 2 that didn't grow below that, and the 7 that didn't decompose (1 with graphite)."], "members": [{"member": "Si2Cl6 and then H2", "note": "Up to 400 °C the film is etched as TiI3 (which is assumed to be as volatile as TiBr3) in only some functionals (400 °C in RPBE), so that may be their error.", "rev-vdW-DF2": 0.0, "r²SCAN+rVV10": 0.0, "optB88-vdW": 0.0, "RPBE": 0.0}, {"member": "Si2H6", "RPBE": 0.0}, {"member": "Si3H8", "note": "Up to 400 °C the film is etched as TiI3 (which is assumed to be as volatile as TiBr3) in only some functionals (400 °C in RPBE), so that may be their error.", "RPBE": 0.0}, {"member": "SiCl4 and then H2", "note": "Up to 400 °C the film is etched as TiI3 (which is assumed to be as volatile as TiBr3) in only some functionals (400 °C in RPBE), so that may be their error.", "rev-vdW-DF2": 0.0, "r²SCAN+rVV10": 0.0, "optB88-vdW": 0.0, "RPBE": 0.0}, {"member": "SiH2Cl2", "note": "Up to 400 °C the film is etched as TiI3 (which is assumed to be as volatile as TiBr3) in only some functionals (400 °C in RPBE), so that may be their error.", "rev-vdW-DF2": 0.0, "r²SCAN+rVV10": 0.0, "optB88-vdW": 0.0, "RPBE": 0.0}, {"member": "SiH2I2", "note": "Up to 400 °C the film is etched as TiI3 (which is assumed to be as volatile as TiBr3) in only some functionals (400 °C in RPBE), so that may be their error.", "rev-vdW-DF2": 0.0, "r²SCAN+rVV10": 0.0, "optB88-vdW": 0.0, "RPBE": 0.0}, {"member": "SiH3CH3", "rev-vdW-DF2": 0.0, "r²SCAN+rVV10": 0.0, "optB88-vdW": 0.0, "RPBE": 0.0}, {"member": "SiH3Cl", "note": "Up to 400 °C the film is etched as TiI3 (which is assumed to be as volatile as TiBr3) in only some functionals (400 °C in RPBE), so that may be their error.", "RPBE": 0.0}, {"member": "SiH3N(CH3)2", "note": "With shared crowding, 75 K. ", "rev-vdW-DF2": 0.0, "r²SCAN+rVV10": 0.0, "optB88-vdW": 0.0, "RPBE": 0.0}, {"member": "SiH4", "RPBE": 0.0}, {"member": "SiH4 and then H2", "RPBE": 0.0}, {"member": "SiHCl3 and then H2", "note": "Near or below the simulated amounts of Cl*, DFT's layers rebuild the face or react, so their saturation is unsure, and a real face may go on reacting.", "rev-vdW-DF2": 0.0, "r²SCAN+rVV10": 0.0, "optB88-vdW": 0.0, "RPBE": 0.0}]}]}